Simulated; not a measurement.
{"property": "nucleation of a metal on a surface: a small cluster, flat against heaped", "metal": "Ti", "atoms": 6, "substrate": "bare RuAl(110)", "series": ["Ti clusters on bare RuAl(110), by the number of atoms", "Clusters of 6 atoms on bare RuAl(110), by the metal", "Clusters of 6 Ti atoms, by the substrate"], "slab": "The slab was cut from the bulk crystal, with 4 atomic layers. The lowest 2 are held at the bulk's places. Its cell has 64 atoms. In r²SCAN+rVV10 this slab is slightly lower with weak magnetic moments, which may be an artefact of the functional.", "method": "Plane-wave PAW DFT, with a dipole correction, a 3×3 k-mesh and 0.15 eV of Gaussian smearing, from which the energies are extrapolated to none. PBEsol (cutoff 420 eV) chose the structures. r²SCAN+rVV10 (450 eV) and RPBE (420 eV) relaxed those again wherever they give a value, with no wider search. All are on r²SCAN+rVV10's lattice. In the DFT code each final energy had a search for lower electronic states with collinear spins, which doesn't try every magnetic order. There is no spin–orbit, zero-point or thermal term, and no vibrations were calculated. The free atom is in each method's lowest state, which needn't be the real atom's.", "search": "The learned potentials PET-MAD-S v1.6.0 and PET-OMat-S v1.0.0 (with D3) and a third one relaxed 490 random, grown and altered starts, and any that split or came within 4.3 Å of its periodic image was dropped. PBEsol at 420 eV on a 2×2 k-mesh shifted off Γ began to relax 21 of their low structures, and went on with 6, of which 2 had the full settings. A potential also chose some of the relaxations' steps, but every structure here ends on DFT's own forces (at most 0.06 eV/Å, or 0.08 in the other relaxed methods).", "definitions": "A cluster is heaped if an atom sits on top of others, or stands over 1.2 Å above one and clearly further from the slab, so an upright one counts. Any other is called flat, and can be tilted, puckered or even three-dimensional. Either may be a saddle. One under which a bond of the slab has parted counts apart, as reacted. Reactions, alloying and defects weren't searched for. But for their difference, the energies are of the lower of flat and heaped, and a positive binding is a gain.", "known_errors": "This method missed our own marks against measurements. In r²SCAN+rVV10, dimers' binding on metals had a median error of 47% (0.09 eV; always guessing the measured median gives 34%), too strong in 6 of 14, with the right sign in 10 of 11 changes over 0.1 eV. Lone atoms' binding, nearly all on metals, had a median error of 26% (0.53 eV; always guessing the measured median gives 15%), too strong in 21 of 26, with the right sign in 48 of 62 changes over 0.1 eV. Whether the flat cluster of six is the lower gave the observed wetting in 50 of 59 pairs, and wrongly said 'wets' in 9 and 'does not wet' in 0, while guessing that metals alone are wetted gets 50. No nitride, silica or passivated face was among these. A search of twice the effort from another seed, on 25 random pairs of this sort, ended over 0.1 eV lower for 8 of 129 structures and as much higher for 1 (by at most 1.2 eV, or 11% of that one's binding against free atoms). It found 6 forms that the first hadn't, and missed 3. With a denser mesh (and a metal one layer thicker) or a wider sheet, the binding per atom of 12 clusters of four against free atoms moved by at most 0.09 eV (2%). Heaped less flat moved by at most 0.11 eV (10% of its mean size), but for one case whose new search missed the lowest heap, by 2.0 eV.", "doubts": ["Some of these results are doubtful; see the notes after them."], "energies_eV": {"heaped less flat, for the whole cluster (positive if flat is lower)": {"PBEsol": 2.43, "r²SCAN+rVV10": 2.31, "RPBE": 1.86}, "binding per atom, against lone adatoms": {"PBEsol": -0.33, "r²SCAN+rVV10": -0.24, "RPBE": -0.27}, "binding of the last atom, against a lone adatom": {"PBEsol": -0.39, "r²SCAN+rVV10": -0.34, "RPBE": -0.38}, "energy per atom over the bulk metal": {"PBEsol": -0.42, "r²SCAN+rVV10": -0.49, "RPBE": -0.28}, "binding per atom, against free atoms": {"PBEsol": 6.25, "r²SCAN+rVV10": 5.36, "RPBE": 5.1}, "binding against two clusters, of 4 and 2 atoms": {"PBEsol": -0.37, "r²SCAN+rVV10": -0.22, "RPBE": -0.25}, "binding against two clusters, of 3 and 3 atoms": {"PBEsol": -0.58, "r²SCAN+rVV10": -0.23, "RPBE": -0.26}}, "agreement_on_the_sign": {"heaped less flat, for the whole cluster (positive if flat is lower)": "all 3 methods agree", "binding per atom, against lone adatoms": "all 3 methods agree"}, "structures_in_PBEsol": {"surface_cell_ang": [[11.91, 0.0], [-5.95, 8.42]], "flat": {"shape": "planar", "raised_atoms": 0, "distances_between_neighbours_ang": [2.57, 2.63, 2.65, 2.65, 3.17, 3.45], "each_atom's_nearest_in_the_slab_ang": ["Ru 2.18, Ru 2.51", "Ru 2.20, Ru 2.49", "Ru 2.18, Ru 2.51", "Ru 2.15, Ru 2.40", "Al 2.74, Al 2.77, Ru 2.82, Ru 2.98", "Ru 2.34, Ru 2.38"], "heights_over_the_clean_slab's_highest_atom_but_H_ang": [1.85, 1.84, 1.82, 1.76, 2.21, 1.91], "largest_move_of_a_slab_atom_but_H_ang": 0.24, "bader_charge_e": 3.71, "atoms'_Hirshfeld_moments_muB": [0.2, 0.2, 0.2, 0.0, 1.0, 0.4], "moment_of_the_cell_muB": 2.3, "work_function_eV": 3.16, "binding_within_the_cluster_lifted_off_and_frozen_eV": 11.38, "binding_of_that_frozen_cluster_to_the_slab_eV": 26.09, "distance_to_its_periodic_image_ang": 4.4, "atoms_from_its_middle_ang": ["Ti 1.15 -2.18 -0.05", "Ti -2.59 1.50 -0.06", "Ti -2.65 -2.24 -0.08", "Ti 4.02 1.81 -0.14", "Ti -0.79 -0.42 0.31", "Ti 0.86 1.53 0.01"], "nearest_slab_atoms_ang": ["Ru 5.25 1.73 -1.89", "Ru 2.28 -2.48 -1.90", "Ru -3.79 -2.46 -1.93", "Ru -3.79 1.78 -1.88", "Ru 2.31 1.78 -1.82", "Ru -0.76 1.76 -1.72", "Ru -0.73 -2.42 -1.68", "Al -2.29 -0.35 -1.98", "Al 0.79 -0.33 -1.96", "Al 3.75 3.92 -1.89", "Al 3.74 -0.42 -1.86", "Al 0.72 -4.55 -1.82", "Al -2.21 3.88 -1.85", "Al 0.70 3.88 -1.87"]}, "heaped": {"shape": "three-dimensional", "raised_atoms": 1, "distances_between_neighbours_ang": [2.46, 2.66, 2.67, 2.96, 2.96, 2.97, 3.06, 3.07, 3.09, 3.09], "each_atom's_nearest_in_the_slab_ang": ["Ru 2.29", "Al 4.08", "Ru 2.28, Ru 2.34", "Ru 2.42, Ru 2.42, Al 2.77", "Ru 2.29", "Ru 2.27, Ru 2.34"], "heights_over_the_clean_slab's_highest_atom_but_H_ang": [1.95, 3.87, 1.8, 1.9, 1.95, 1.8], "largest_move_of_a_slab_atom_but_H_ang": 0.2, "bader_charge_e": 3.15, "atoms'_Hirshfeld_moments_muB": [0.1, 1.6, 0.0, 0.4, 0.1, 0.0], "moment_of_the_cell_muB": 2.4, "work_function_eV": 3.23, "binding_within_the_cluster_lifted_off_and_frozen_eV": 14.67, "binding_of_that_frozen_cluster_to_the_slab_eV": 20.37, "distance_to_its_periodic_image_ang": 5.7, "atoms_from_its_middle_ang": ["Ti 1.49 1.48 -0.26", "Ti 0.01 0.40 1.66", "Ti 3.08 -1.13 -0.41", "Ti 0.00 -1.08 -0.31", "Ti -1.49 1.48 -0.26", "Ti -3.09 -1.14 -0.41"], "nearest_slab_atoms_ang": ["Ru -4.52 -1.36 -2.16", "Ru 4.52 -1.36 -2.16", "Ru 1.48 2.79 -2.14", "Ru -1.49 2.79 -2.14", "Ru -1.54 -1.34 -2.16", "Ru 1.54 -1.34 -2.16", "Al 3.09 0.79 -2.32", "Al -3.09 0.79 -2.32", "Al 0.00 0.72 -2.41", "Al -3.01 -3.51 -2.14", "Al 3.00 -3.51 -2.14", "Al 0.00 -3.50 -2.21"]}}, "lone_adatom": {"binding_against_the_free_atom_eV": {"PBEsol": 6.57, "r²SCAN+rVV10": 5.6, "RPBE": 5.37}, "in_PBEsol": {"each_atom's_nearest_in_the_slab_ang": ["Ru 2.24, Ru 2.25"], "heights_over_the_clean_slab's_highest_atom_but_H_ang": [1.69], "largest_move_of_a_slab_atom_but_H_ang": 0.08, "bader_charge_e": 0.81, "atoms'_Hirshfeld_moments_muB": [0.0], "moment_of_the_cell_muB": 0.0, "work_function_eV": 4.04}}, "free_atom's_unpaired_electrons": {"PBEsol": 4.0, "r²SCAN+rVV10": 4.0, "RPBE": 3.7}, "bulk_metal_cohesive_energy_eV": {"PBEsol": 5.82, "r²SCAN+rVV10": 4.87, "RPBE": 4.81}, "clean_slab_in_PBEsol": {"work_function_eV": 4.78}, "other_runs": "Those of the lone adatom, the clean slab and the other references are in this pair's record of two atoms, and each smaller cluster's in its own.", "notes_on_the_results": {"doubts": ["The program questioned the state or energy of the lone adatom in r²SCAN+rVV10 (unconfirmed_state) and the clean slab in r²SCAN+rVV10 (lower_energy_magnetic_state).", "The clean slab is magnetic in r²SCAN+rVV10, which may be an artefact, and the energies there include whatever of that magnetism the metal quenches."]}, "run_times": ["relaxations with a learned potential, and not DFT, 5 runs (70 atoms): 1 to 26 s each on one shared H100.", "search for a cluster's structures on the learned potential PET-MAD-S v1.6.0 (70 atoms): 613 s on 8 vCPUs (AMD EPYC).", "search for a cluster's structures on the learned potential PET-OMat-S v1.0.0 (70 atoms): 402 s on 8 vCPUs (AMD EPYC).", "PBEsol points of a first look at a cluster, in the DFT code, 7 runs (70 atoms): 11 to 17 s each on one H100.", "PBEsol points of a first look at a cluster (first steps chosen on PET-OMat-S v1.0.0, corrected to them), in the DFT code, 6 runs (70 atoms): 17 to 19 s each on one H100.", "PBEsol points of a first look at a cluster (first steps chosen on PET-MAD-S v1.6.0, corrected to them), in the DFT code, 8 runs (70 atoms): 18 to 34 s each on one H100.", "PBEsol points that relax a cluster (first steps chosen on PET-MAD-S v1.6.0, corrected to them), in the DFT code, 2 runs (70 atoms): 21 to 22 s each on one H100.", "PBEsol points that relax a cluster, in the DFT code, 2 runs (70 atoms): 13 to 19 s each on one H100.", "PBEsol points that relax a cluster, with the search for lower states (first steps chosen on PET-OMat-S v1.0.0, corrected to them), in the DFT code (70 atoms): 28 s on one H100.", "PBEsol points that relax a cluster, with the search for lower states, in the DFT code (70 atoms): 23 s on one H100.", "r²SCAN+rVV10 points that relax a cluster, with the search for lower states (first steps chosen on PET-OMat-S v1.0.0, corrected to them), in the DFT code (70 atoms): 49 s on one H100.", "RPBE points that relax a cluster, with the search for lower states (first steps chosen on PET-OMat-S v1.0.0, corrected to them), in the DFT code (70 atoms): 32 s on one H100.", "PBEsol single points of a cluster lifted off its slab, with the search for lower states, in the DFT code, 2 runs (6 atoms): 19 to 25 s each on one H100.", "r²SCAN+rVV10 points that relax a cluster, with the search for lower states, in the DFT code (70 atoms): 44 s on one H100.", "RPBE points that relax a cluster, with the search for lower states, in the DFT code (70 atoms): 30 s on one H100."]}